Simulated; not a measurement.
{"property": "how strain changes a point defect's energies", "host": "diamond", "formula": "C", "defect": "Mg on a site of C paired with Mg on a site of C", "symbol": "Mg_C–Mg_C", "method": "Plane-wave PAW DFT, in a supercell of 256 sites with one k-point away from Γ, Gaussian smearing of 0.01 eV and no symmetry, at 0 K and without vibrations, dispersion or spin–orbit coupling. Each charge starts from its own lowest site, structure and spin, which a search of many sites, rebonded shapes and random moves had found in r²SCAN and HSE06, without strain and with an older build. Other low shapes or spins were tried again here, and any that came lower was taken. HSE06 relaxed the atoms to 0.005 eV/Å without strain, and to 0.01 at each strain of the series. DD-r²SCAN and r²SCAN each moved the atoms again, without strain. Each method has its own lattice and elastic constants, and its cutoff's middle is 390 eV in HSE06, 450 eV in DD-r²SCAN and 450 eV in r²SCAN. DD-r²SCAN is a dielectric-dependent global hybrid on r²SCAN, whose 17.3% of exact exchange is the inverse of r²SCAN's optical permittivity. G₀W₀ gives only the slope of the host's gap, on r²SCAN's orbitals and lattice and among 6×6×6 k-points. Each relaxed cell was searched for lower electronic states. A strained one starts from the unstrained structure and magnetic order, so another form may come lower under strain. Dipoles come from the stress less the perfect supercell's, averaged over the defect's own symmetry. Charged formation energies have Kumagai and Oba's correction, with r²SCAN's static permittivity and its slope in the strain. Their dipoles take the band edge's own slope, in place of the program's estimated offset.", "known_error": "Against measurements, and as a share of their mean size, HSE06 missed the volumes of 12 dopants in Si, Ge, GaAs and diamond by 20% on average, the pressure shifts of 16 levels in Si, Ge, GaAs and InP by 19%, and the traceless dipoles of 6 defects in Si and diamond by 26%, with every clear sign right. Most of those levels' shifts are largely the band's own. No other host was checked, and so no oxide or nitride.", "definitions": "Strain and stress are positive in tension. The conventional cell's a lies along x and its b in the plane of x and y, and tensors are listed as xx, yy, zz, yz, xz and xy. The elastic dipole is minus the formation energy's slope in the strain, with the atoms' chemical potentials fixed. The relaxation volume is that energy's slope in the pressure, where 1 Å³ is 6.24 meV/GPa. It's the crystal's change of volume at a fixed number of sites. An atom's listed neighbours are only its nearest, and may leave out bonds that are over about a tenth longer. A charged defect's values depend on where its electrons go, and have the Fermi level tied to the valence band's top unless they name the conduction band. Where a strain splits either edge, dipoles and slopes take its mean, while the series takes the highest valence state and the lowest conduction one. Under biaxial strain the crystal is a film on the named plane with a free face, and under uniaxial stress a bar along the named direction with free sides, both by linear elasticity. Slopes are for the printed orientation under each equivalent plane or direction. The series takes at each sign the one that lowers the energy most, as if the defect could turn.", "notes": ["By the search it can also take the charge +2, at which it wasn't strained."], "host_crystal": {"space_group": "Fd-3m", "a_b_c_Å": {"HSE06": [3.545, 3.545, 3.545], "DD-r²SCAN": [3.546, 3.546, 3.546], "r²SCAN": [3.56, 3.56, 3.56]}, "volume_per_atom_Å3": {"HSE06": 5.57, "DD-r²SCAN": 5.57, "r²SCAN": 5.64}, "bulk_modulus_GPa": {"HSE06": 471, "DD-r²SCAN": 471, "r²SCAN": 451}, "elastic_constants_in_HSE06_GPa": {"C11": 1138, "C12": 137, "C44": 609}, "band_gap_eV": {"HSE06": 5.33, "DD-r²SCAN": 5.62, "r²SCAN": 4.36}, "gap_under_pressure_meV_per_GPa": {"HSE06": 5.3, "DD-r²SCAN": 5.4, "r²SCAN": 5.1, "G₀W₀": 6.2}, "dipole_to_add_per_unit_charge_for_the_conduction_band_in_HSE06_eV": [2.5, 2.5, 2.5, 0.0, 0.0, 0.0]}, "states": [{"charge": -2, "net_spin_μB": 0, "structure_in_HSE06": {"point_group_within_0.04_Å": "3m", "in_words": "One Mg has 3 C at 1.93 Å, 1 Mg at 2.11 Å and 3 C at 2.29 Å, and lies 0.49 Å from a site of C, which in the perfect crystal has 4 neighbours at a mean 1.53 Å. One Mg lies between the sites, with 6 C at 1.81 to 1.87 Å, 1 Mg at 2.11 Å and 3 C at 2.12 Å. A site of C, which in the perfect crystal has 4 neighbours at a mean 1.53 Å, is empty, with 1 Mg at 1.04 Å and 3 C at 1.78 Å from its middle.", "nearest_atoms_Å": ["Mg -0.61 0.61 -0.61", "Mg 0.61 -0.61 0.61", "C 0.97 -0.97 -1.12", "C -1.12 -0.97 0.97", "C 0.97 1.12 0.97", "C 1.83 -1.83 -0.10", "C -0.10 -1.83 1.83", "C 1.83 0.10 1.83", "C 0.13 1.87 -1.87", "C -1.87 -0.13 -1.87", "C -1.87 1.87 0.13", "C 0.87 -2.70 0.87", "C 2.70 -0.87 0.87", "C 0.87 -0.87 2.70"]}, "Bader_charges_and_volumes_in_HSE06": "Mg +1.61 e and 4.0 Å³; Mg +1.61 e and 3.2 Å³", "elastic_dipole_eV": {"HSE06": [52.1, 52.1, 52.1, 14.2, -14.2, 14.2], "DD-r²SCAN": [52.2, 52.2, 52.2, 14.3, -14.3, 14.3], "r²SCAN": [51.0, 51.0, 51.0, 14.0, -14.0, 14.0]}, "relaxation_volume_Å3": {"HSE06": 17.7, "DD-r²SCAN": 17.8, "r²SCAN": 18.1}, "relaxation_volume_with_the_Fermi_level_at_the_conduction_band_Å3": {"HSE06": 16.0, "DD-r²SCAN": 16.0, "r²SCAN": 16.5}, "slopes_of_the_formation_energy": {"meV_per_%_of_biaxial_strain": {"(0 0 1), (0 1 0), (1 0 0)": {"HSE06": -917, "DD-r²SCAN": -929, "r²SCAN": -910}}, "meV_per_%_of_strain_under_uniaxial_stress": {"[1 1 0], [1 0 -1], [0 1 1]": {"HSE06": -597, "DD-r²SCAN": -605, "r²SCAN": -591}, "[1 -1 0], [1 0 1], [0 1 -1]": {"HSE06": -311, "DD-r²SCAN": -315, "r²SCAN": -308}}}}], "agreement_of_the_methods": "Each of the defect's volumes and slopes has 3 methods. Of the 5 that aren't close to zero, they agree on every sign, and their range is a median 2% of the largest size.", "series_in_HSE06": {"hydrostatic_pressure": {"volume_change_%": [-1.5, 0.0, 1.5], "pressure_GPa": [7.27, 0.0, -6.85], "band_gap_eV": [5.365, 5.327, 5.29], "charge_-2": {"change_in_formation_energy_meV": [790, 0, -779], "mean_distance_from_Mg_to_its_3_nearest_C_Å": [1.926, 1.934, 1.943], "mean_distance_from_Mg_to_its_6_nearest_C_Å": [1.827, 1.837, 1.846]}}, "biaxial_strain_on_(0 0 1)_unless_another_is_named": {"strain_%": [-2.0, -1.0, 0.0, 1.0, 2.0], "stress_GPa": [-26.75, -12.89, 0.0, 11.97, 23.08], "volume_change_per_unit_strain": 1.76, "band_gap_eV": [5.068, 5.2, 5.327, 4.951, 4.59], "rise_of_the_valence_top_beyond_its_mean_slope_meV": [146, 69, 0, 130, 254], "what_spin–orbit_coupling_would_add_to_that_rise_meV": [0, 0, 0, -5, -5], "charge_-2": {"change_in_formation_energy_meV": [1548, 781, 0, -1180, -2349], "mean_distance_from_Mg_to_its_3_nearest_C_Å": [1.914, 1.924, 1.934, 1.944, 1.953], "mean_distance_from_Mg_to_its_6_nearest_C_Å": [1.815, 1.826, 1.837, 1.848, 1.86]}}, "uniaxial_stress_along_[1 1 0]_unless_another_is_named": {"strain_%": [-1.0, 0.0, 1.0], "stress_GPa": [-12.67, 0.0, 11.93], "volume_change_per_unit_strain": 0.87, "band_gap_eV": [5.246, 5.327, 5.129], "rise_of_the_valence_top_beyond_its_mean_slope_meV": [52, 0, 63], "what_spin–orbit_coupling_would_add_to_that_rise_meV": [-4, 0, -4], "charge_-2": {"direction": ["[1 -1 0]", null, "[1 1 0]"], "change_in_formation_energy_meV": [201, 0, -730], "mean_distance_from_Mg_to_its_3_nearest_C_Å": [1.928, 1.934, 1.938], "mean_distance_from_Mg_to_its_6_nearest_C_Å": [1.833, 1.837, 1.844]}}}, "run_times": ["r²SCAN relaxation and search for lower states of the perfect supercell, in the DFT code (256 atoms): 114 s on 8 vCPUs (AMD EPYC).", "r²SCAN relaxation, in the DFT code, 3 runs (256 atoms): 58 to 76 s each on 8 vCPUs (AMD EPYC 9755).", "HSE06 relaxation and search for lower states of the perfect supercell, in the DFT code (256 atoms): 571 s on 8 vCPUs (AMD EPYC).", "HSE06 relaxation and search for lower states, in the DFT code (256 atoms): 24 s on one H100.", "HSE06 relaxations and searches for lower states under strain of the perfect supercell, in the DFT code, 2 runs (256 atoms): 35 to 40 s each on one H200.", "HSE06 relaxations and searches for lower states under strain of the perfect supercell, in the DFT code, 2 runs (256 atoms): 37 to 60 s each on one H100.", "HSE06 relaxations and searches for lower states under strain, in the DFT code (256 atoms): 137 s on one H100.", "DD-r²SCAN relaxation and search for lower states of the perfect supercell, in the DFT code (256 atoms): 37 s on one H200.", "DD-r²SCAN relaxation and search for lower states, in the DFT code (256 atoms): 33 s on one H100.", "r²SCAN relaxation and search for lower states, in the DFT code (256 atoms): 127 s on 8 vCPUs (AMD EPYC 9755)."]}